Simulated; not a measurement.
{"formula": "TlSr4Al2O9", "space_group": "I4/mmm", "property": "plasma frequency and Fermi velocity", "method": {"name": "r²SCAN", "program": "The DFT code and BoltzTraP2 26.3.1", "known_error": "In our tests on 28 metals, its plasma frequencies missed the measured ones by 13% in the median and were mostly too high, most of all in the magnets Fe and FeSn, at 1.7 and 2.6 times the measured."}, "notes": ["BoltzTraP2 interpolated the bands from 452 irreducible k-points. The sums over the Fermi surface are at 300 K, without spin–orbit coupling, averaged over magnetic domains. The plasma frequency is Drude's, unscreened. All electrons are taken to have one mean free path λ, which isn't calculated. Correlations that make electrons heavier are left out.", "These are the figures of the magnetic order that is given, and can change much with that order.", "The remaining notes are on the crystal's structure and ground state.", "Without a U, r²SCAN can turn an insulating oxide or halide with moments into a metal.", "r²SCAN can give a metal moments that are too large, or that the real one lacks, and can choose the wrong order."], "caution": "Some of these results are doubtful; see the notes after them.", "structure": {"cell": {"a": 3.67, "c": 31.285}, "sites": [["Tl", "2a", 0, 0, 0], ["Sr", "4e", 0, 0, 0.2928], ["Sr", "4e", 0, 0, 0.4169], ["Al", "4e", 0, 0, 0.153], ["O", "2b", 0, 0, 0.5], ["O", "4e", 0, 0, 0.0655], ["O", "4e", 0, 0, 0.2119], ["O", "8g", 0, 0.5, 0.1435]], "relaxed_in": "r²SCAN", "starting_structure": "a guess, made by putting other elements into another crystal's structure, and relaxing or resizing it with learned potentials"}, "values": {"plasma_frequency_eV": 1.78, "rms_fermi_velocity_1e5_m_per_s": 2.58, "resistivity_times_mean_free_path_1e-16_ohm_m2": 44.2, "lowest_plasma_frequency_eV": 0.07, "highest_plasma_frequency_eV": 2.18, "resistivity_times_mean_free_path_along_best_axis_1e-16_ohm_m2": 29.5, "resistivity_times_mean_free_path_along_worst_axis_1e-16_ohm_m2": null, "spin_polarisation_of_current_percent": -39}, "ground_state": {"method": "r²SCAN", "program": "dft", "energy_above_hull_meV_per_atom": 11, "magnetic_order": "ferromagnetic", "kind_of_order_is_decided_in_this_method": false}, "notes_on_the_results": {"notes": ["The plasma frequency is 2.18 eV in the ab plane and 0.07 along c, with a root mean square of 1.78.", "The resistivity times λ is 29.5 × 10⁻¹⁶ Ω m² in the ab plane and 16000 along c, with a harmonic mean of 44.2. A product of over 999 isn't given as a value, since it is only rough, and the k-mesh's noise can make it far too low.", "The mean plasma frequency is 0.98 eV for the majority spin and 1.48 eV for the minority spin, which add in squares. In these sums the two spins have 0.05 and 0.19 states per eV and atom, with root-mean-square velocities of 3.10 and 2.42 × 10⁵ m/s. With one relaxation time, the current's spin polarisation is 39%, in favour of the minority spin.", "A plasma frequency under 0.2 eV may be mostly the k-mesh's noise.", "The remaining notes are on the crystal's structure and ground state.", "The crystal's relaxation began in space group Fmm2 with 16 atoms in the primitive cell, and ended within 0.03 Å of the higher symmetry of space group I4/mmm.", "The magnetic order is undecided, since the lowest states are too close to rank with confidence.", "The ground state's Fermi level lies about 0.6 eV below a gap of about 1.6 eV, with 1 hole between them for every 16 atoms."]}, "run_times": {"this_property": ["r²SCAN single point with band energies, 5 runs (16 atoms, 400 k-points, spin-polarised): from 67 s (bands at 198 k-points) to 2.4 min (bands at 320 k-points) on 16 vCPUs (Intel Xeon), summing to 8.9 min.", "BoltzTraP2, band interpolation and Boltzmann transport, 3 runs (16 atoms, 8 bands): from 3 s (75 irreducible k-points) to 4 s (452 irreducible k-points) on 4 vCPUs (AMD EPYC), summing to 11 s.", "Together these used 2.4 vCPU-hours."]}}